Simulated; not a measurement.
{"film": "amorphous SnO₂", "guest": "Mo", "method": "Plane-wave PAW r²SCAN, at Γ and 330 eV, with one added atom in a few amorphous cells. The cells were quenched by a learned potential, or built by bond switching with an assumed chemistry and annealed by one, and then relaxed by DFT.", "no_result": "At every charge that was tried, r²SCAN left an electron, a hole or a spin away from the guest in most of the cells. Its gap is too narrow, so that needn't be so in the real film.", "run_times": ["a relaxation of the film alone, in r²SCAN at the searches' cutoff, in the DFT code, 2 runs (105 atoms): 21 to 22 s each on 4 vCPUs (AMD EPYC).", "the guest's starting places, by geometry alone, 2 runs: 10 s each on 4 vCPUs (Intel Xeon).", "relaxations with a learned potential, and not DFT, 24 runs (106 atoms): 5 to 52 s each on one shared H100.", "relaxations at each charge, in r²SCAN at the searches' cutoff, in the DFT code, 2 runs (106 atoms): 96 to 108 s each on one H100.", "the free atom in r²SCAN, in the DFT code (1 atoms): 24 s on 8 vCPUs (AMD EPYC).", "the free atom in r²SCAN+rVV10, in the DFT code (1 atoms): 32 s on 8 vCPUs (AMD EPYC).", "the free atom in PBEsol, in the DFT code (1 atoms): 15 s on 8 vCPUs (AMD EPYC).", "the free atom in HSE06, in the DFT code (1 atoms): 23 s on 8 vCPUs (AMD EPYC).", "the free atom in DD-PBE0, in the DFT code (1 atoms): 25 s on 8 vCPUs (AMD EPYC).", "the guest's own crystal, relaxed in r²SCAN, in the DFT code (1 atoms): 11 s on 8 vCPUs (AMD EPYC).", "the guest's own crystal, relaxed in r²SCAN+rVV10, in the DFT code (1 atoms): 14 s on 8 vCPUs (AMD EPYC).", "the guest's own crystal, relaxed in PBEsol, in the DFT code (1 atoms): 8 s on 8 vCPUs (AMD EPYC)."]}